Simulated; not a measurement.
{"material": "amorphous Si₇₂Y₂₈ oxide", "family": "silicate, aluminate and oxynitride glasses", "design": {"Al": 0, "Mg": 0, "Sr": 0, "La": 0, "Y": 28, "Sc": 0, "Ta": 0, "Ti": 0, "nitrogen": 0}, "nominal_atomic_percent": {"Si": 25.18, "Y": 9.79, "O": 65.03}, "method": "One small cell of this glass, which a learned potential quenched from the melt. r²SCAN in the DFT code relaxed the atoms without spin, in a cell whose volume the potential had set, and HSE06 was run on the result. A gap lies between a cell's highest filled and lowest empty levels at Γ, so tail and defect states count. The formation energy is from the elements' crystals and O₂ and N₂ molecules, with no correction. The quench is many orders of magnitude faster than any real melt's, and the glass has no hydrogen or pores, so a deposited film may be denser or lighter. This composition may crystallise or unmix when it is really melted.", "check_against_measurements": "None of these values has been checked against measurements.", "atoms_in_the_cell": {"O": 52, "Si": 20, "Y": 8}, "shows_crystalline_order": false, "formation_energy_ev_per_atom": -3.153, "r2scan_gap_ev": 4.752, "hse06_gap_ev": 5.814, "relaxation": {"converged": true, "steps": 9, "energy_change_ev": -0.115, "largest_force_left_ev_per_angstrom": 0.057}, "structure_from_the_learned_potential": {"cubic_cell_side_angstrom": 10.485, "positions_angstrom": {"O": [[10.297, 5.317, 1.484], [0.9, 4.603, 8.346], [6.866, 7.615, 3.645], [1.628, 2.014, 0.344], [8.87, 5.599, 7.888], [9.814, 0.925, 1.518], [4.805, 6.891, 9.959], [1.02, 8.907, 0.921], [7.152, 3.679, 6.93], [2.928, 5.515, 0.739], [4.025, 3.179, 0.899], [5.984, 10.089, 9.227], [7.821, 1.288, 3.239], [1.43, 7.105, 2.834], [5.494, 1.773, 7.892], [7.052, 7.812, 8.905], [8.177, 1.554, 7.969], [7.197, 1.316, 5.626], [6.939, 3.291, 9.521], [6.312, 5.56, 8.336], [9.672, 0.38, 6.077], [1.887, 9.725, 5.647], [3.095, 1.182, 4.552], [7.477, 6.756, 1.362], [0.909, 1.955, 7.951], [7.839, 9.494, 1.934], [5.848, 3.037, 4.121], [2.317, 3.768, 2.748], [0.185, 2.722, 4.142], [7.044, 6.127, 5.835], [9.419, 7.592, 2.816], [3.756, 10.186, 7.708], [2.362, 9.646, 3.091], [7.461, 9.643, 7.087], [2.271, 7.457, 9.556], [3.416, 7.996, 1.376], [2.394, 3.314, 6.357], [4.79, 7.549, 7.36], [7.472, 4.04, 1.501], [10.11, 7.211, 9.864], [0.764, 6.831, 6.942], [10.18, 5.393, 3.982], [7.373, 1.376, 0.756], [10.116, 4.302, 6.22], [3.981, 1.008, 9.986], [3.03, 3.247, 8.962], [8.698, 9.893, 9.479], [9.337, 3.103, 10.474], [4.385, 9.191, 4.823], [4.565, 4.986, 2.863], [8.252, 3.649, 4.365], [0.913, 9.465, 8.835]], "Si": [[4.751, 0.499, 8.648], [0.807, 8.257, 9.902], [3.136, 2.333, 10.307], [7.373, 9.403, 8.789], [5.65, 7.0, 8.61], [8.28, 0.566, 1.863], [9.841, 3.989, 4.685], [6.873, 2.576, 8.084], [2.033, 8.442, 2.108], [7.246, 2.295, 4.336], [3.377, 6.938, 0.17], [7.872, 7.941, 2.4], [1.819, 3.321, 7.897], [7.753, 2.91, 0.392], [3.478, 4.424, 1.801], [7.391, 5.273, 7.141], [3.054, 10.024, 4.522], [10.473, 6.359, 2.712], [8.222, 0.577, 6.627], [10.474, 5.498, 7.313]], "Y": [[3.663, 3.246, 4.51], [2.423, 8.465, 7.353], [10.298, 0.869, 9.627], [8.74, 5.715, 10.353], [6.688, 5.228, 3.166], [1.075, 1.317, 5.81], [0.347, 3.005, 1.815], [6.103, 8.221, 5.621]]}}, "structure_relaxed_by_dft": {"cubic_cell_side_angstrom": 10.485, "positions_angstrom": {"O": [[10.273, 5.293, 1.553], [0.915, 4.583, 8.342], [6.907, 7.624, 3.652], [1.645, 2.084, 0.302], [8.874, 5.567, 7.885], [9.84, 0.907, 1.447], [4.821, 6.907, 9.99], [1.014, 8.864, 0.943], [7.079, 3.692, 6.939], [2.921, 5.512, 0.746], [4.048, 3.204, 0.909], [6.004, 10.147, 9.231], [7.938, 1.324, 3.223], [1.445, 7.077, 2.863], [5.419, 1.762, 7.83], [7.051, 7.854, 8.885], [8.107, 1.552, 7.95], [7.167, 1.307, 5.577], [6.844, 3.231, 9.526], [6.346, 5.571, 8.407], [9.648, 0.415, 6.09], [1.877, 9.743, 5.658], [3.104, 1.165, 4.53], [7.496, 6.754, 1.37], [0.961, 1.946, 7.934], [7.864, 9.498, 1.932], [5.863, 3.031, 4.062], [2.336, 3.776, 2.753], [0.181, 2.746, 4.107], [7.02, 6.119, 5.861], [9.441, 7.612, 2.802], [3.744, 10.131, 7.755], [2.348, 9.629, 3.109], [7.439, 9.655, 7.062], [2.277, 7.443, 9.568], [3.425, 7.982, 1.412], [2.414, 3.326, 6.33], [4.796, 7.519, 7.371], [7.403, 4.061, 1.458], [10.106, 7.198, 9.887], [0.766, 6.78, 6.915], [10.159, 5.449, 4.06], [7.368, 1.37, 0.763], [10.127, 4.219, 6.236], [3.969, 1.035, 9.979], [3.081, 3.282, 8.93], [8.71, 9.911, 9.465], [9.284, 3.139, 10.478], [4.361, 9.159, 4.856], [4.565, 5.007, 2.879], [8.249, 3.671, 4.368], [0.915, 9.437, 8.853]], "Si": [[4.728, 0.491, 8.653], [0.813, 8.23, 9.929], [3.169, 2.387, 10.291], [7.377, 9.441, 8.783], [5.664, 7.017, 8.635], [8.306, 0.567, 1.832], [9.841, 4.005, 4.685], [6.802, 2.558, 8.066], [2.033, 8.418, 2.131], [7.269, 2.302, 4.302], [3.383, 6.945, 0.181], [7.894, 7.948, 2.399], [1.854, 3.324, 7.878], [7.7, 2.903, 0.379], [3.489, 4.439, 1.811], [7.373, 5.274, 7.173], [3.044, 10.007, 4.537], [10.472, 6.366, 2.761], [8.188, 0.594, 6.611], [10.479, 5.457, 7.302]], "Y": [[3.69, 3.208, 4.497], [2.412, 8.455, 7.353], [10.345, 0.861, 9.603], [8.769, 5.677, 10.39], [6.7, 5.247, 3.136], [1.046, 1.341, 5.787], [0.353, 2.996, 1.793], [6.109, 8.22, 5.632]]}}, "run_times": ["a learned potential's quench at 7 K/ps in LAMMPS, 4 melts to a run, 4 runs (398 to 403 atoms): 2,765 to 2,810 s each on 4 vCPUs (AMD EPYC).", "a learned potential's quench of 6 small cells in LAMMPS (80 atoms): 167 s on 4 vCPUs (AMD EPYC).", "r²SCAN relaxation, 6 runs (80 atoms): 29 to 70 s each on 16 vCPUs (Intel Xeon).", "r²SCAN single point, 6 runs (80 atoms): 7 to 16 s each on 16 vCPUs (Intel Xeon).", "HSE06 single point, 6 runs (80 atoms): 14 to 29 s each on 16 vCPUs (Intel Xeon)."]}